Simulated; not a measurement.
{"formula": "LaBiO4", "space_group": "I4_1/a", "property": "effective masses", "method": {"name": "r²SCAN without spin–orbit coupling or phonons, as the bare bands' conductivity masses, averaged over each edge's carriers at 300 K", "program": "The DFT code and BoltzTraP2 26.3.1"}, "notes": ["A carrier's mass is the harmonic mean over directions.", "The distance to the next band is the least at one k-point, among the states within 0.1 eV of the edge.", "Spin–orbit coupling on its heavy atoms can change the masses markedly.", "Coordinates of k are in the reciprocal axes of the conventional cell.", "The remaining notes are on the crystal's structure and ground state.", "The gap in r²SCAN is typically 20 to 30% too narrow, by our tests."], "caution": "Some of these results are doubtful; see the notes after them.", "structure": {"origin_choice": 2, "cell": {"a": 5.54, "c": 11.72}, "sites": [["La", "4a", 0, 0.25, 0.125], ["Bi", "4b", 0, 0.25, 0.625], ["O", "16f", 0.1842, 0.002, 0.7165]], "relaxed_in": "r²SCAN", "starting_structure": "a guess, made by putting other elements into another crystal's structure, and relaxing or resizing it with learned potentials"}, "values": {"electron_mass_mₑ": 0.52, "electron_masses_by_direction_mₑ": {"in the ab plane": 0.51, "along c": 0.55}, "electron_density_of_states_mass_mₑ": 0.5, "effective_density_of_conduction_states_at_300_K_per_cm3": 8.8e+18, "conduction_bottom_at": "Γ", "distance_to_the_next_conduction_band_eV": 1.21, "hole_mass_mₑ": 4.3, "hole_masses_by_direction_mₑ": {"in the ab plane": 6.3, "along c": 2.7}, "hole_density_of_states_mass_mₑ": 11, "effective_density_of_valence_states_at_300_K_per_cm3": 9.1e+20, "valence_top_at": "near k = (0.56, 0.06, 0)", "distance_to_the_next_valence_band_eV": 0.0}, "ground_state": {"method": "r²SCAN", "program": "dft", "energy_above_hull_meV_per_atom": 27, "magnetic_order": "none"}, "notes_on_the_results": {"notes": ["The gap of these bands, 1.63 eV, is well under HSE06's with spin–orbit coupling, 2.77, so their edges may be other states than the real ones, or have other shapes.", "The remaining notes are on the crystal's structure and ground state.", "The crystal lies 27 meV per atom above another structure of this formula, one from our own calculations in space group P2_1/c."], "on_the_method": {"known_error": "We have no test on bands as narrow as its holes', whose masses depend strongly on the functional, and whose real carriers often hop as small polarons."}}, "run_times": {"this_property": ["r²SCAN single point with band energies, 3 runs (12 atoms, 4×4×4 k-mesh): from 11 s (bands at 1 k-point) to 19 s (bands at 49 k-points) on 4 vCPUs (AMD EPYC), summing to 42 s.", "r²SCAN single point with band energies, 4 runs (12 atoms, 4×4×4 k-mesh): from 10 s to 18 s (both of those: bands at 320 k-points) on 16 vCPUs (AMD EPYC), summing to 62 s.", "BoltzTraP2, band interpolation and Boltzmann transport (12 atoms, 7 bands, 574 irreducible k-points): 20 s on 4 vCPUs (Intel Xeon).", "Together these used 21 vCPU-minutes."]}}